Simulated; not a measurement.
{"property": "how strain changes a point defect's energies", "host": "polar Hf0.5Zr0.5O2 with its cations ordered", "formula": "HfZrO4", "defect": "C on a site of O", "symbol": "C_O", "method": "Plane-wave PAW DFT, in a supercell of 144 sites with one k-point away from Γ, Gaussian smearing of 0.01 eV and no symmetry, at 0 K and without vibrations, dispersion or spin–orbit coupling. Each charge starts from its own lowest site, structure and spin, which a search of many sites, rebonded shapes and random moves had found in r²SCAN and HSE06, without strain and with an older build. HSE06 relaxed the atoms to 0.005 eV/Å without strain, and to 0.01 at each strain of the series. DD-r²SCAN and r²SCAN each moved the atoms again, without strain. Each method has its own lattice and elastic constants, and its cutoff's middle is 510 eV in HSE06, 570 eV in DD-r²SCAN and 570 eV in r²SCAN. DD-r²SCAN is a dielectric-dependent global hybrid on r²SCAN, whose 20.5% of exact exchange is the inverse of r²SCAN's optical permittivity. Each relaxed cell was searched for lower electronic states, with an open shell's net spin held. A strained one starts from the unstrained structure and magnetic order, so another form may come lower under strain. Dipoles come from the stress less the perfect supercell's, averaged over the defect's own symmetry. Charged formation energies have Kumagai and Oba's correction, with r²SCAN's static permittivity and its slope in the strain. Their dipoles take the band edge's own slope, in place of the program's estimated offset.", "known_error": "Against measurements, and as a share of their mean size, HSE06 missed the volumes of 12 dopants in Si, Ge, GaAs and diamond by 20% on average, the pressure shifts of 16 levels in Si, Ge, GaAs and InP by 19%, and the traceless dipoles of 6 defects in Si and diamond by 26%, with every clear sign right. Most of those levels' shifts are largely the band's own. No other host was checked, and so no oxide or nitride.", "definitions": "Strain and stress are positive in tension. The conventional cell's a lies along x and its b in the plane of x and y, and tensors are listed as xx, yy, zz, yz, xz and xy. The elastic dipole is minus the formation energy's slope in the strain, with the atoms' chemical potentials fixed. The relaxation volume is that energy's slope in the pressure, where 1 Å³ is 6.24 meV/GPa. It's the crystal's change of volume at a fixed number of sites. An atom's listed neighbours are only its nearest, and may leave out bonds that are over about a tenth longer. A charged defect's values depend on where its electrons go, and have the Fermi level tied to the valence band's top unless they name the conduction band. Where a strain splits either edge, dipoles and slopes take its mean, while the series takes the highest valence state and the lowest conduction one. Under biaxial strain the crystal is a film on the named plane with a free face, and under uniaxial stress a bar along the named direction with free sides, both by linear elasticity. The values hold only for the printed form and its copies under the host's symmetry. Any form on an unlike site or along an unlike bond wasn't strained, though it can lie close in energy and have slopes of the other sign.", "notes": ["By the search it can also take the charge +4 and +6, at which it wasn't strained.", "All the methods share a supercell and k-point that needn't have the host's symmetry. Where an unpaired electron has nearly equal orbitals to choose from, that can pick one or turn the dipole."], "host_crystal": {"space_group": "Pc", "a_b_c_Å": {"HSE06": [5.256, 5.046, 5.072], "DD-r²SCAN": [5.242, 5.034, 5.059], "r²SCAN": [5.265, 5.051, 5.078]}, "β_in_HSE06_degrees": 90.2, "volume_per_atom_Å3": {"HSE06": 11.21, "DD-r²SCAN": 11.13, "r²SCAN": 11.25}, "bulk_modulus_GPa": {"HSE06": 215, "DD-r²SCAN": 227, "r²SCAN": 214}, "elastic_constants_in_HSE06_GPa": {"C11": 370, "C12": 141, "C13": 105, "C22": 415, "C23": 132, "C25": 3, "C33": 406, "C35": 3, "C44": 95, "C46": -2, "C55": 88, "C66": 130}, "band_gap_eV": {"HSE06": 5.63, "DD-r²SCAN": 6.36, "r²SCAN": 4.47}, "gap_under_pressure_meV_per_GPa": {"HSE06": 10.9, "DD-r²SCAN": 13.5, "r²SCAN": 13.0}, "dipole_to_add_per_unit_charge_for_the_conduction_band_in_HSE06_eV": [-0.3, 3.6, 4.3, 0.0, 0.6, 0.0]}, "states": [{"charge": 3, "net_spin_μB": 1, "structure_in_HSE06": {"point_group_within_0.04_Å": "1", "in_words": "One C lies between the sites, with 2 O at 1.38 Å, 1 Hf at 2.25 Å and 1 Zr at 2.31 Å. A site of O, which in the perfect crystal has 4 neighbours at a mean 2.19 Å, is empty, with 2 Hf at 2.31 to 2.35 Å and 2 Zr at 2.42 to 2.54 Å from its middle. The host's other largest moves are Zr by 0.41 Å and O by 0.34 Å. The largest moments, in μB, are 0.44 on C, 0.11 on Hf, 0.11 on Zr and 0.10 on O.", "nearest_atoms_Å": ["C 0.13 0.77 0.18", "O 1.41 1.22 0.40", "O -0.74 1.83 0.28", "Hf 1.33 0.23 -1.66", "Zr -1.82 0.20 1.27", "Hf -1.44 -2.23 -1.46", "Zr 1.07 -2.37 1.38"]}, "Bader_charges_and_volumes_in_HSE06": "C +0.54 e and 9.2 Å³; the perfect host's Hf +2.78 e and 9.7 Å³; the perfect host's O -1.38 e and 11.9 Å³; the perfect host's Zr +2.74 e and 9.8 Å³", "elastic_dipole_eV": {"HSE06": [9.1, 10.2, 11.8, 4.0, -2.6, -0.6], "DD-r²SCAN": [8.6, 9.6, 11.1, 4.3, -2.5, -0.6], "r²SCAN": [8.6, 9.9, 10.8, 4.1, -2.4, -0.6]}, "relaxation_volume_Å3": {"HSE06": 7.7, "DD-r²SCAN": 6.9, "r²SCAN": 7.3}, "relaxation_volume_with_the_Fermi_level_at_the_conduction_band_Å3": {"HSE06": 13.0, "DD-r²SCAN": 13.4, "r²SCAN": 13.6}, "slopes_of_the_formation_energy": {"meV_per_%_of_biaxial_strain": {"(0 0 1)": {"HSE06": -125, "DD-r²SCAN": -116, "r²SCAN": -120}}, "meV_per_%_of_strain_under_uniaxial_stress": {"[1 0 0]": {"HSE06": -42, "DD-r²SCAN": -37, "r²SCAN": -37}}}}, {"charge": 2, "net_spin_μB": 0, "structure_in_HSE06": {"point_group_within_0.1_Å": "1", "in_words": "One C lies between the sites, with 2 O at 1.46 to 1.48 Å, 1 Hf at 2.17 Å and 1 Zr at 2.21 Å. A site of O, which in the perfect crystal has 4 neighbours at a mean 2.19 Å, is empty, with 2 Hf at 2.31 to 2.35 Å and 2 Zr at 2.36 to 2.39 Å from its middle. The host's other largest moves are O by 0.31 Å.", "nearest_atoms_Å": ["C 0.13 0.68 0.16", "O 1.47 1.23 0.44", "O -0.73 1.86 0.18", "Hf 1.30 0.36 -1.64", "Zr -1.74 0.33 1.29", "Hf -1.45 -2.11 -1.48", "Zr 0.99 -2.19 1.27"]}, "Bader_charges_and_volumes_in_HSE06": "C +0.00 e and 10.1 Å³", "elastic_dipole_eV": {"HSE06": [3.8, 6.0, 11.8, 0.9, -1.8, -1.3], "DD-r²SCAN": [3.5, 5.8, 11.6, 0.9, -1.8, -1.3], "r²SCAN": [3.7, 5.9, 11.2, 0.8, -1.7, -1.2]}, "relaxation_volume_Å3": {"HSE06": 5.3, "DD-r²SCAN": 5.0, "r²SCAN": 5.2}, "relaxation_volume_with_the_Fermi_level_at_the_conduction_band_Å3": {"HSE06": 8.8, "DD-r²SCAN": 9.3, "r²SCAN": 9.4}, "slopes_of_the_formation_energy": {"meV_per_%_of_biaxial_strain": {"(0 0 1)": {"HSE06": -30, "DD-r²SCAN": -22, "r²SCAN": -28}}, "meV_per_%_of_strain_under_uniaxial_stress": {"[1 0 0]": {"HSE06": -1, "DD-r²SCAN": 3, "r²SCAN": 0}}}}, {"charge": -2, "net_spin_μB": 0, "structure_in_HSE06": {"point_group_within_0.1_Å": "1", "in_words": "One C has 2 Zr at 2.09 to 2.12 Å and 2 Hf at 2.09 to 2.14 Å, and lies on a site of O, which in the perfect crystal has 4 neighbours at a mean 2.19 Å.", "nearest_atoms_Å": ["C 0.00 0.00 0.00", "Hf 1.39 -0.93 -1.26", "Zr 1.04 1.33 1.23", "Zr -1.49 -0.92 1.20", "Hf -1.15 1.31 -1.25"]}, "Bader_charges_and_volumes_in_HSE06": "C -1.88 e and 14.0 Å³", "elastic_dipole_eV": {"HSE06": [4.9, 14.8, 14.2, 0.1, -0.9, -2.5], "DD-r²SCAN": [5.8, 15.8, 15.3, 0.1, -1.2, -2.7], "r²SCAN": [5.1, 14.7, 14.5, 0.1, -1.1, -2.6]}, "relaxation_volume_Å3": {"HSE06": 8.1, "DD-r²SCAN": 8.5, "r²SCAN": 8.4}, "relaxation_volume_with_the_Fermi_level_at_the_conduction_band_Å3": {"HSE06": 4.6, "DD-r²SCAN": 4.2, "r²SCAN": 4.2}, "slopes_of_the_formation_energy": {"meV_per_%_of_biaxial_strain": {"(0 0 1)": {"HSE06": -114, "DD-r²SCAN": -124, "r²SCAN": -111}}, "meV_per_%_of_strain_under_uniaxial_stress": {"[1 0 0]": {"HSE06": 17, "DD-r²SCAN": 17, "r²SCAN": 19}}}}], "levels": [{"transition": "(+3/+2)", "above_the_valence_band_eV": {"HSE06": 2.94, "DD-r²SCAN": 3.34, "r²SCAN": 2.16}, "growth_of_its_distance_from_the_valence_band_meV_per_GPa": {"HSE06": -15, "DD-r²SCAN": -12, "r²SCAN": -13}, "growth_of_its_distance_from_the_conduction_band_meV_per_GPa": {"HSE06": 26, "DD-r²SCAN": 26, "r²SCAN": 26}}, {"transition": "(+2/-2)", "above_the_valence_band_eV": {"HSE06": 3.05, "DD-r²SCAN": 3.38, "r²SCAN": 2.21}, "growth_of_its_distance_from_the_valence_band_meV_per_GPa": {"HSE06": 4, "DD-r²SCAN": 6, "r²SCAN": 5}, "growth_of_its_distance_from_the_conduction_band_meV_per_GPa": {"HSE06": 7, "DD-r²SCAN": 8, "r²SCAN": 8}}], "agreement_of_the_methods": "Each of the defect's volumes and slopes has 3 methods. Of the 15 that aren't close to zero, they agree on every sign, and their range is a median 9% of the largest size. They agree on the order of the charges' volumes.", "series_in_HSE06": {"hydrostatic_pressure": {"volume_change_%": [-1.5, 0.0, 1.5], "pressure_GPa": [3.38, 0.0, -3.06], "band_gap_eV": [5.668, 5.627, 5.598], "charge_+3": {"change_in_formation_energy_meV": [148, 0, -171], "the_same_at_the_conduction_band_meV": [272, 0, -257], "mean_distance_from_C_to_its_2_nearest_O_Å": [1.377, 1.378, 1.379]}, "charge_+2": {"change_in_formation_energy_meV": [101, 0, -121], "the_same_at_the_conduction_band_meV": [184, 0, -178], "mean_distance_from_C_to_its_2_nearest_O_Å": [1.464, 1.466, 1.468]}, "charge_-2": {"change_in_formation_energy_meV": [174, 0, -157], "mean_distance_from_C_to_its_2_nearest_Zr_Å": [2.095, 2.105, 2.116]}, "(+3/+2)_above_the_valence_band_eV": [2.895, 2.941, 2.992], "(+2/-2)_above_the_valence_band_eV": [3.065, 3.047, 3.038]}, "biaxial_strain_on_(0 0 1)": {"strain_%": [-2.0, -1.0, 0.0, 1.0, 2.0], "stress_GPa": [-10.21, -4.89, 0.0, 4.36, 8.01], "volume_change_per_unit_strain": 1.42, "band_gap_eV": [5.648, 5.638, 5.627, 5.625, 5.643], "rise_of_the_valence_top_beyond_its_mean_slope_meV": [0, -1, 0, -4, -19], "charge_+3": {"change_in_formation_energy_meV": [221, 116, 0, -144, -332], "the_same_at_the_conduction_band_meV": [285, 150, 0, -149, -283], "mean_distance_from_C_to_its_2_nearest_O_Å": [1.375, 1.377, 1.378, 1.379, 1.379]}, "charge_+2": {"change_in_formation_energy_meV": [17, 18, 0, -51, -146], "the_same_at_the_conduction_band_meV": [60, 41, 0, -54, -113], "mean_distance_from_C_to_its_2_nearest_O_Å": [1.462, 1.464, 1.466, 1.468, 1.469]}, "charge_-2": {"change_in_formation_energy_meV": [233, 119, 0, -110, -199], "mean_distance_from_C_to_its_2_nearest_Zr_Å": [2.087, 2.096, 2.105, 2.116, 2.128]}, "(+3/+2)_above_the_valence_band_eV": [2.737, 2.844, 2.941, 3.034, 3.127], "(+2/-2)_above_the_valence_band_eV": [3.101, 3.072, 3.047, 3.032, 3.033], "notes": ["At +1% and +2%, the two levels of the charge +2 are in reverse order, so it isn't stable at any Fermi level there."]}, "uniaxial_stress_along_[1 0 0]": {"strain_%": [-1.0, 0.0, 1.0], "stress_GPa": [-3.24, 0.0, 2.98], "volume_change_per_unit_strain": 0.55, "band_gap_eV": [5.607, 5.627, 5.648], "charge_+3": {"change_in_formation_energy_meV": [36, 0, -42], "the_same_at_the_conduction_band_meV": [-23, 0, 22], "mean_distance_from_C_to_its_2_nearest_O_Å": [1.376, 1.378, 1.379]}, "charge_+2": {"change_in_formation_energy_meV": [-9, 0, -4], "the_same_at_the_conduction_band_meV": [-48, 0, 39], "mean_distance_from_C_to_its_2_nearest_O_Å": [1.464, 1.466, 1.469]}, "charge_-2": {"change_in_formation_energy_meV": [-16, 0, 17], "mean_distance_from_C_to_its_2_nearest_Zr_Å": [2.1, 2.105, 2.112]}, "(+3/+2)_above_the_valence_band_eV": [2.896, 2.941, 2.98], "(+2/-2)_above_the_valence_band_eV": [3.045, 3.047, 3.052]}}, "run_times": ["HSE06 relaxation and search for lower states of the perfect supercell, in the DFT code (144 atoms): 38 s on one H100.", "HSE06 relaxation and search for lower states, in the DFT code, 3 runs (144 atoms): 37 to 47 s each on one H200.", "HSE06 relaxations and searches for lower states under strain of the perfect supercell, in the DFT code, 2 runs (144 atoms): 71 to 140 s each on one H200.", "HSE06 relaxations and searches for lower states under strain of the perfect supercell, in the DFT code (144 atoms): 72 s on one H100.", "HSE06 relaxations and searches for lower states under strain, in the DFT code (144 atoms): 272 s on one H100.", "HSE06 relaxations and searches for lower states under strain, in the DFT code, 2 runs (144 atoms): 263 to 293 s each on one H200.", "DD-r²SCAN relaxation and search for lower states of the perfect supercell, in the DFT code (144 atoms): 51 s on one H100.", "DD-r²SCAN relaxation and search for lower states, in the DFT code, 3 runs (144 atoms): 47 to 61 s each on one H200.", "r²SCAN relaxation and search for lower states of the perfect supercell, in the DFT code (144 atoms): 185 s on 8 vCPUs (AMD EPYC).", "r²SCAN relaxation and search for lower states, in the DFT code, 3 runs (144 atoms): 210 to 303 s each on 8 vCPUs (AMD EPYC)."]}